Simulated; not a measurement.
{"material": "Fm-3m Ni(110) on Pm-3m Ca₃BiN(110)", "family": "metals on semiconductors and insulators", "design": {"substrate": "Ca3BiN", "film": "Ni", "fit": 1}, "method": "One abrupt interface between two stoichiometric slabs in vacuum, at 0 K, with the film strained to the substrate. Indices are on the axes of each space group's standard setting. Each crystal was relaxed beforehand in r²SCAN+rVV10 in VASP. The learned potential PET-MAD ranked its faces and endings, and with D3 chose the arrangement, and but for magnetic metals and some other magnets set the film's thinning and inner displacements and each slab's far face, which DFT holds as they are. r²SCAN+rVV10 in our DFT code (PAW, 480 eV, dipole correction) relaxed up to 6 Å on each side of the interface, and the same atoms of each slab alone, for up to three pairs of endings. The values are those of the pair with the highest work of separation less the cost of its two cuts, which is the potential's less what the bare slabs gain in DFT. Band edges are those of the unstrained bulk crystals in HSE06, plus any spin–orbit shift, lined up by the atoms' potentials in each slab's middle, and followed to the interface along any field there. The spin–orbit shifts of Ca₃BiN are HSE06's own, on that build. They're how far the whole zone's edges move, against the mean potential, when the coupling is turned on.", "check_against_measurements": {"summary": "The barriers were compared with published measurements on 249 pairs, whatever face was measured and with a pair's two barriers related by its measured gap, and were 0.45 eV off for electrons and 0.53 for holes (root mean square), with the largest misses on wide gaps. Their differences between two substrates under one metal beat predicting none, though for electrons only narrowly without the gaps of over 5 eV, but those between two metals on one substrate didn't: they were 0.44 eV off against 0.38, though 70% of those measured at 0.2 eV or more had the right sign. The works were compared with those of 62 pairs, mostly from liquid drops on ceramics or glass and then raised by 28% (the median by which the solid metals' calculated surface energies exceed their liquids' measured surface tensions), and were 0.76 J/m² too high on average, most of all on nitrides, SiC and diamond, and their differences were worse than predicting none (1.04 against 0.54 J/m²). The dipole is unchecked. Where two metals' barriers were calculated to differ by 0.65 eV or more, the measured difference was typically a third of that, so a ranking of metals is the calculation's, and may not hold in real contacts. The 25 electron barriers that were calculated at 0.6 eV or less, with 1.5 eV or more for holes, were 0.5 eV too low on average. About a fifth of the library was added after this comparison: most of its magnets, ordered alloys and semimetals, every crystal of over 24 atoms, and those with Pr, Nd or a noble gas. Eleven electron barriers with those metals, seven of them Cr's, were then 0.77 eV off, or 0.43 without Cr on BN, which was 2.2 eV too low. Three more were stopped unfinished.", "properties": {"electron barrier": {"bar": "missed, with an error in a change of substrate of 0.63 eV, against a bar of 0.40 and 1.31 for predicting no change", "least_change_taken_as_resolved": "0.65 eV"}, "hole barrier": {"bar": "missed, with an error in a change of substrate of 0.80 eV, against a bar of 0.40 and 1.71 for predicting no change", "least_change_taken_as_resolved": "0.8 eV"}}, "failed": {"a barrier's change between two metals on one substrate": "an error of 0.44 eV, against a bar of 0.40 and 0.38 for predicting no change", "work of separation": "an error in a change of 1.04 J/m², against a bar of 0.45 and 0.54 for predicting no change"}}, "known_limit": "Against measurements of liquid metals on crystals with a gap, this method's works of separation did worse than predicting no change. They are those of ideal, clean faces, and can be many times the measured ones, above all on diamond, SiC and nitrides.", "warnings": ["Nothing tests how far the two crystals would react in time, or whether this interface could be grown. Other faces, endings or oxygen contents can give very different values."], "caution": "Some of these results are doubtful; see the notes after them.", "substrate": {"formula": "Ca3BiN", "space_group": "Pm-3m", "lattice_lengths_A": [4.877, 4.877, 4.877], "face": "(110)", "cells_in_the_ending": 1, "outer_planes_before_relaxing": "Ca, CaBiN at 1.7 Å (the cut goes through a plane of Ca₂, and leaves it partly filled, with Ca)", "on_the_relaxed_bare_face": "each element's outermost atom lies at a depth of 0.0 Å for Ca, 1.3 Å for Bi and 1.4 Å for N", "hse06_gap_eV": 0.6, "r2scan_rvv10_gap_without_spin_orbit_coupling_eV": 0.7, "spin_orbit_coupling_included": true, "bare_ionisation_energy_eV": 1.74, "bare_electron_affinity_eV": 1.14}, "film": {"formula": "Ni", "space_group": "Fm-3m", "lattice_lengths_A": [3.469, 3.469, 3.469], "face": "(110)", "cells_in_the_ending": 1, "outer_planes_before_relaxing": "Ni, Ni at 1.2 Å, Ni at 2.5 Å", "note": "The lattice lengths are the unstrained crystal's, and the bare levels the strained film's.", "bare_work_function_eV": 4.32}, "fit": "4 cells of Ni(110) on 1 of Ca₃BiN(110), with [1-10] along [001], in 33.6 Å² and 75 atoms; the film is strained by −0.6% and −0.6% in the plane and +0.7% along its normal", "values": {"electron_barrier_eV": null, "hole_barrier_eV": null, "work_of_separation_J_per_m2": 1.49, "shortest_distance_across_A": 2.79, "interface_dipole_eV": null}, "standard_errors": {"electron_barrier_eV": null, "hole_barrier_eV": null, "interface_dipole_eV": null}, "definitions": {"electron_barrier_eV": "The substrate's conduction edge less the Fermi level.", "hole_barrier_eV": "The Fermi level less the substrate's valence edge.", "work_of_separation_J_per_m2": "The energy to part the interface into two relaxed slabs, with the film still strained.", "shortest_distance_across_A": "The shortest distance between an atom of the substrate and one of the film.", "interface_dipole_eV": "How far joining raises the film's levels against the substrate's, from where a common vacuum level puts them.", "standard_errors": "Rough allowances for tied endings, a field in a slab, charge in r²SCAN's bands or a semimetal's gap on the k-mesh. They aren't statistical, and leave out the method's own error."}, "search": ["the learned potential PET-MAD, with D3's dispersion, relaxed 32 placings, and has a work of separation of 1.72 J/m² for this one", "Ca₃BiN ends, before relaxing and in one cell of its face, in Ca, CaBiN at 1.7 Å (the cut goes through a plane of Ca₂, and leaves it partly filled, with Ca)", "in the search, ferromagnetic Ni kept its bulk's structure throughout"], "other_endings": [], "bonding": "shortest distance across 2.79 Å (Ni–Ca, the film's atom first); contacts within 1.17 times their covalent radii and 0.7 Å of both atoms' shortest: Ni–Ca 20.8 per nm² at 2.79–3.07 Å, Ni–Bi 5.9 per nm² at 2.96–2.97 Å", "structure": {"cell_A": [[4.877, 0.0, 0.0], [0.0, 6.897, 0.0], [0.0, 0.0, 50.4]], "symbols": "Ca Ca Bi N Ca Ca Ca Bi N Ca Ca Ca Bi N Ca Ca Ca Bi N Ca Ca Ca Bi N Ca Ca Ca Bi N Ca Ca Ca Bi N Ca Ni Ni Ni Ni Ni Ni Ni Ni Ni Ni Ni Ni Ni Ni Ni Ni Ni Ni Ni Ni Ni Ni Ni Ni Ni Ni Ni Ni Ni Ni Ni Ni Ni Ni Ni Ni Ni Ni Ni Ni", "substrate_atoms": 35, "positions_from_the_learned_potential_A": [[2.44, 5.34, 7.23], [0.0, 3.28, 8.55], [4.87, 6.81, 8.58], [2.43, 3.6, 8.59], [2.44, 1.62, 10.11], [2.44, 5.09, 10.42], [0.0, 0.01, 12.0], [4.87, 3.4, 12.02], [2.44, 0.01, 12.02], [2.44, 5.17, 13.71], [2.44, 1.72, 13.71], [0.0, 3.45, 15.43], [0.0, 0.0, 15.43], [2.44, 3.45, 15.43], [2.44, 1.72, 17.16], [2.44, 5.17, 17.16], [0.0, 0.0, 18.88], [0.0, 3.45, 18.88], [2.44, 0.0, 18.88], [2.44, 5.17, 20.61], [2.44, 1.72, 20.61], [0.0, 3.45, 22.33], [0.0, 0.0, 22.33], [2.44, 3.45, 22.33], [2.44, 1.72, 24.06], [2.44, 5.17, 24.06], [0.0, 0.03, 25.81], [4.88, 3.4, 25.72], [2.43, 6.88, 25.78], [2.44, 4.98, 27.28], [2.44, 1.59, 27.73], [0.0, 3.27, 29.4], [4.88, 0.08, 29.45], [2.44, 3.51, 29.0], [2.44, 5.31, 30.37], [4.86, 5.31, 43.17], [3.64, 0.14, 41.94], [4.86, 5.31, 40.7], [3.64, 3.58, 39.47], [4.86, 5.31, 38.23], [3.64, 0.14, 37.0], [4.86, 5.31, 35.76], [3.64, 0.14, 34.53], [4.86, 5.31, 33.29], [3.64, 0.14, 32.06], [4.86, 1.86, 43.17], [3.64, 3.58, 41.94], [4.86, 1.86, 40.7], [3.64, 0.14, 39.47], [4.86, 1.86, 38.23], [3.64, 3.58, 37.0], [4.86, 1.86, 35.76], [3.64, 3.58, 34.53], [4.86, 1.86, 33.29], [3.64, 3.58, 32.06], [2.42, 5.31, 43.17], [1.2, 0.14, 41.94], [2.42, 5.31, 40.7], [1.2, 3.58, 39.47], [2.42, 5.31, 38.23], [1.2, 0.14, 37.0], [2.42, 5.31, 35.76], [1.2, 0.14, 34.53], [2.42, 5.31, 33.29], [1.2, 0.14, 32.06], [2.42, 1.86, 43.17], [1.2, 3.58, 41.94], [2.42, 1.86, 40.7], [1.2, 0.14, 39.47], [2.42, 1.86, 38.23], [1.2, 3.58, 37.0], [2.42, 1.86, 35.76], [1.2, 3.58, 34.53], [2.42, 1.86, 33.29], [1.2, 3.58, 32.06]], "relaxed_positions_A": [[2.44, 5.34, 7.23], [0.0, 3.28, 8.55], [4.87, 6.81, 8.58], [2.43, 3.6, 8.59], [2.44, 1.62, 10.11], [2.44, 5.09, 10.42], [0.0, 0.01, 12.0], [4.87, 3.4, 12.02], [2.44, 0.01, 12.02], [2.44, 5.17, 13.71], [2.44, 1.72, 13.71], [0.0, 3.45, 15.43], [0.0, 0.0, 15.43], [2.44, 3.45, 15.43], [2.44, 1.72, 17.16], [2.44, 5.17, 17.16], [0.0, 0.0, 18.88], [0.0, 3.45, 18.88], [2.44, 0.0, 18.88], [2.44, 5.17, 20.61], [2.44, 1.72, 20.61], [0.0, 3.45, 22.33], [0.0, 0.0, 22.33], [2.44, 3.45, 22.33], [2.44, 1.72, 24.06], [2.44, 5.17, 24.06], [-0.0, 0.02, 25.78], [4.88, 3.4, 25.76], [2.44, 6.87, 25.8], [2.44, 4.99, 27.31], [2.44, 1.59, 27.69], [-0.0, 3.25, 29.38], [4.88, 0.02, 29.36], [2.44, 3.51, 29.07], [2.44, 5.3, 30.42], [4.86, 5.31, 43.15], [3.64, 0.14, 41.92], [4.86, 5.31, 40.69], [3.64, 3.59, 39.45], [4.86, 5.31, 38.22], [3.64, 0.14, 36.99], [4.86, 5.31, 35.75], [3.65, 0.1, 34.51], [4.86, 5.32, 33.15], [3.68, 0.29, 32.06], [4.86, 1.86, 43.15], [3.64, 3.59, 41.92], [4.86, 1.86, 40.69], [3.64, 0.14, 39.45], [4.86, 1.86, 38.22], [3.64, 3.59, 36.98], [4.86, 1.86, 35.77], [3.64, 3.62, 34.53], [4.86, 1.86, 33.39], [3.63, 3.46, 32.18], [2.42, 5.31, 43.15], [1.21, 0.14, 41.92], [2.42, 5.31, 40.69], [1.21, 3.59, 39.45], [2.42, 5.31, 38.22], [1.21, 0.14, 36.99], [2.43, 5.32, 35.77], [1.2, 0.1, 34.51], [2.43, 5.35, 33.23], [1.17, 0.29, 32.06], [2.42, 1.86, 43.15], [1.21, 3.59, 41.92], [2.42, 1.86, 40.69], [1.21, 0.14, 39.45], [2.42, 1.86, 38.22], [1.21, 3.59, 36.98], [2.42, 1.86, 35.77], [1.21, 3.62, 34.53], [2.42, 1.83, 33.36], [1.22, 3.47, 32.18]], "largest_force_eV_per_A": 0.026}, "notes_on_the_results": {"warnings": ["Ca₃BiN's bare levels, and so the dipole, are those of its partly filled plane, and may be far from a real surface's. So may the line-up, where the crystals hardly bond.", "The Fermi level has reached r²SCAN's own valence band, whose carriers hold it back, so the barriers are less sure. The edges are read just behind the relaxed atoms.", "The comparison with measurements had no search of the whole zone, and took every spin–orbit shift from r²SCAN, so it doesn't test how the edges of Ca₃BiN are found here."], "why_null": "Values of electron_barrier_eV, hole_barrier_eV and interface_dipole_eV that aren't known to be sound are left out."}, "run_times": ["structure search with the learned potential PET-MAD and D3 (75 atoms): 168 s on 16 vCPUs (AMD EPYC).", "r²SCAN+rVV10 potentials and edges of a bulk crystal in our DFT code (5 atoms): 5 s on 16 vCPUs (AMD EPYC).", "HSE06 band edges of a bulk crystal in our DFT code (5 atoms): 7 s on 16 vCPUs (AMD EPYC).", "r²SCAN+rVV10 relaxation of a slab in our DFT code, 3 runs (35 to 75 atoms): 32 to 822 s each on 16 vCPUs (AMD EPYC, Intel Xeon).", "r²SCAN+rVV10 single point of a slab in our DFT code (75 atoms): 775 s on 60 vCPUs (Intel Xeon).", "r²SCAN+rVV10 single point of a slab in our DFT code, 2 runs (35 to 40 atoms): 153 to 301 s each on 16 vCPUs (Intel Xeon).", "HSE06 band edges of Ca₃BiN, at listed points and over the zone, in our DFT code (5 atoms): 8 s on 16 vCPUs (AMD EPYC).", "HSE06 band edges of Ca₃BiN over the zone, without and with spin–orbit coupling, each started from r²SCAN, in our DFT code (5 atoms): 58 s on 16 vCPUs (Intel Xeon)."]}